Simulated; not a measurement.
{"title": "Ordered monolayers of R–NH₂ (R = 1H,1H,2H,2H-perfluorodecyl) on bare monoclinic ZrO₂(001)", "method": "Plane-wave PAW DFT in VASP 6.6.1, at 0 K with no vibrations. rev-vdW-DF2 relaxed the structures, and r²SCAN+rVV10, optB88-vdW and BEEF-vdW are single points on those. The three vdW-DFs use VASP's recommended PAW datasets at 500 eV, and r²SCAN+rVV10 harder ones at 600 eV. The single points have real-space projectors, a dipole correction and on a metal a finer mesh of k-points than the relaxations. Smearing is Gaussian, of 0.15 eV on a metal and otherwise 0.03, and energies are extrapolated to none. At each density, rigid molecules with extended chains were packed from random starts, the learned potential PET-MAD-S with D3 relaxed and varied the best of those, and DFT relaxed the lowest few. The free molecule is the lowest of up to four conformers, with its chain extended. A second search on the potential began from the lowest arrangements of the heads and their protons that it had found with ethyl tails.", "known_errors": "This kind of calculation missed our marks against measured monolayers, each of which was compared at its measured density, or else at the one with the lowest energy per molecule. For 33 layers the change of work function was off by 0.5 to 0.6 eV (69 to 87%, by the functional), mostly too negative, which is about as poor as guessing one value. Only 8 of those were measured from a clean face, and there rev-vdW-DF2 was off by 0.4 eV (56%). The tilts of 22 were off by 23° (109%), mostly too large. The thicknesses of 13 were off by 18%, and the densities of 18 by 19%, both mostly too small. The energies are unchecked. A second, harder search of 55 random layers found a packing over 0.1 eV lower for 3 of them, by up to 0.3 eV (16%). It moved their changes of work function, which depend strongly on the packing, by about 0.14 eV (12%) on average, and by up to 1.6 eV. Finer k-points moved 16 layers' energies by at most 0.02 eV (0.3% on average). The layer is a perfect crystal with at most three molecules in its cell, on a flat face. So small a cell can space the heads unevenly, which overstates a layer's crowding. A real layer has disordered chains, domains and pinholes, and may rebuild the face, as thiolates do on Cu, Ag and Au by binding adatoms. The search started from the stated form of the head, with acidic protons free to move, so another form may be lower. No barrier to forming the layer, or to its falling apart, was calculated. The energies leave out the entropy that a gas loses on binding, and any solvent, so they don't by themselves say which density forms. ", "face": {"name": "bare monoclinic ZrO₂(001)", "made": "The slab was cut from the bulk crystal, with 4 trilayers, of which the lowest is held. Its back is bare and relaxed. It keeps the lattice constants of r²SCAN+rVV10, and was relaxed again in each layer's own cell.", "reference": "In some cells the clean face takes another form, which in rev-vdW-DF2 lowers its energy by 0.14 eV per nm², and changes its work function by +0.34 eV. The energies and changes of work function all count from that form, whose gain per area and vacuum level are from runs in one such cell."}, "molecule": {"formula": "C₁₀H₆F₁₇N", "smiles": "NCCC(F)(F)C(F)(F)C(F)(F)C(F)(F)C(F)(F)C(F)(F)C(F)(F)C(F)(F)F", "R": "1H,1H,2H,2H-perfluorodecyl"}, "equation": "R–NH₂ → RNH₂*", "notation": "* marks what is on the face, and a negative energy is downhill from the clean face and the gas. A tilt is from the face's normal, and the thickness runs from the clean face's highest atom to each molecule's highest, both other than H, and is averaged over the cell's molecules. The change of work function is that of the vacuum level over the face, against that under the slab. It leaves out band bending.", "layers": [{"molecules_per_nm²": 3.73, "area_per_molecule_Å²": 26.8, "molecules_in_the_cell": 1, "k_points": "3×3", "energy_of_the_equation_per_molecule_eV": {"rev-vdW-DF2": -1.99, "r²SCAN+rVV10": -2.23, "optB88-vdW": -2.56, "BEEF-vdW": -1.89}, "energy_per_area_in_rev-vdW-DF2_eV_per_nm²": -7.4, "change_of_work_function_eV": {"rev-vdW-DF2": -1.75, "r²SCAN+rVV10": -1.78, "optB88-vdW": -1.76, "BEEF-vdW": -1.73}, "tilt_of_each_tail_degrees": [8], "thickness_Å": 14.3, "gauche_bonds_within_the_cell's_tails": 1, "each_molecule's_bonds_to_the_face_Å": ["N–Zr 2.38"], "packings_relaxed_with_the_potential": 225, "DFT's_other_packings_above_it_eV_per_molecule": [0.02, 0.07]}, {"molecules_per_nm²": 2.48, "area_per_molecule_Å²": 40.2, "molecules_in_the_cell": 2, "k_points": "2×3", "energy_of_the_equation_per_molecule_eV": {"rev-vdW-DF2": -2.05, "r²SCAN+rVV10": -2.3, "optB88-vdW": -2.58, "BEEF-vdW": -1.95}, "energy_per_area_in_rev-vdW-DF2_eV_per_nm²": -5.1, "change_of_work_function_eV": {"rev-vdW-DF2": -1.13, "r²SCAN+rVV10": -1.15, "optB88-vdW": -1.13, "BEEF-vdW": -1.12}, "tilt_of_each_tail_degrees": [52, 52], "thickness_Å": 10.3, "gauche_bonds_within_the_cell's_tails": 0, "each_molecule's_bonds_to_the_face_Å": ["N–Zr 2.44", "N–Zr 2.35"], "packings_relaxed_with_the_potential": 239, "DFT's_other_packings_above_it_eV_per_molecule": [0.07, 0.09, 0.09, 0.15], "notes_on_the_results": {"doubts": ["One of the face's O has moved by 1.7 Å under the layer, and the values include that change of the face."]}}, {"molecules_per_nm²": 1.86, "area_per_molecule_Å²": 53.7, "molecules_in_the_cell": 1, "k_points": "3×2", "energy_of_the_equation_per_molecule_eV": {"rev-vdW-DF2": -1.94, "r²SCAN+rVV10": -2.14, "optB88-vdW": -2.5, "BEEF-vdW": -1.87}, "energy_per_area_in_rev-vdW-DF2_eV_per_nm²": -3.6, "change_of_work_function_eV": {"rev-vdW-DF2": -0.88, "r²SCAN+rVV10": -0.91, "optB88-vdW": -0.88, "BEEF-vdW": -0.88}, "tilt_of_each_tail_degrees": [64], "thickness_Å": 8.2, "gauche_bonds_within_the_cell's_tails": 0, "each_molecule's_bonds_to_the_face_Å": ["N–Zr 2.40"], "packings_relaxed_with_the_potential": 238, "DFT's_other_packings_above_it_eV_per_molecule": [0.02, 0.09, 0.09]}], "between_the_densities": {"molecules_per_nm²_with_the_lowest_energy_per_molecule": {"rev-vdW-DF2": 2.48, "r²SCAN+rVV10": 2.48, "optB88-vdW": 2.48, "BEEF-vdW": 2.48}, "one_density_is_within_0.05_eV_of_the_lowest_in_every_method": true, "energy_of_each_added_molecule_eV": {"from 1.86 to 2.48 per nm²": {"rev-vdW-DF2": -2.4, "r²SCAN+rVV10": -2.8, "optB88-vdW": -2.8, "BEEF-vdW": -2.2}, "from 2.48 to 3.73 per nm²": {"rev-vdW-DF2": -1.9, "r²SCAN+rVV10": -2.1, "optB88-vdW": -2.5, "BEEF-vdW": -1.8}}, "note": "An added molecule's energy is a small difference between two layers, which magnifies their errors several times."}, "structure_of_one_layer": {"molecules_per_nm²": 3.73, "cell_Å": [[5.128, 0.0, 0.0], [0.0, 5.232, 0.0], [0.0, 0.0, 42.0]], "atoms_Å": ["O 4.07 3.73 1.00 held", "O 1.31 1.07 1.24 held", "Zr 2.83 5.00 1.90 held", "Zr 0.12 2.43 2.08 held", "O 1.55 3.73 2.69 held", "O 3.70 1.30 2.99 held", "O 3.97 3.99 3.61", "O 0.93 1.59 3.99", "Zr 2.51 2.83 4.51", "Zr 4.81 0.22 4.83", "O 1.26 4.20 5.33", "O 3.25 1.31 5.78", "O 3.64 3.87 6.24", "O 0.50 1.00 6.70", "Zr 2.11 4.99 7.18", "Zr 4.38 2.38 7.53", "O 0.87 3.60 7.98", "O 2.88 1.25 8.45", "O 3.25 3.94 8.96", "O 0.16 1.54 9.39", "Zr 1.65 2.81 9.86", "Zr 4.01 0.21 10.19", "O 0.58 4.26 10.75", "O 2.86 1.68 11.06", "N 3.24 4.36 12.16", "C 3.84 4.93 13.39", "C 3.80 4.00 14.61", "C 2.41 3.64 15.08", "F 1.78 2.83 14.14", "F 1.61 4.77 15.20", "C 2.31 2.83 16.42", "F 1.04 2.32 16.52", "F 3.19 1.77 16.31", "C 2.61 3.61 17.74", "F 3.85 4.20 17.62", "F 1.67 4.59 17.87", "C 2.62 2.73 19.04", "F 1.39 2.14 19.16", "F 3.57 1.77 18.91", "C 2.91 3.54 20.36", "F 1.98 4.53 20.48", "F 4.15 4.11 20.25", "C 2.87 2.68 21.67", "F 3.79 1.67 21.56", "F 1.63 2.13 21.80", "C 3.20 3.47 22.99", "F 4.46 3.99 22.90", "F 2.30 4.50 23.12", "C 3.13 2.62 24.30", "F 4.01 1.60 24.27", "F 3.44 3.43 25.34", "F 1.89 2.13 24.50", "H 2.21 4.48 12.17", "H 3.43 3.35 12.08", "H 3.33 5.88 13.60", "H 4.90 5.14 13.19", "H 4.34 3.06 14.41", "H 4.32 4.50 15.44"]}, "run_times": ["rev-vdW-DF2 relaxation of a molecule in VASP, with the learned potential PET-MAD-S choosing the steps, 2 runs (34 atoms): 573 to 950 s each on 32 vCPUs (AMD EPYC, Intel Xeon).", "single points of a molecule in VASP, in rev-vdW-DF2, optB88-vdW, BEEF-vdW (34 atoms): 1,063 s on 32 vCPUs (AMD EPYC).", "single points of a molecule in VASP, in r²SCAN+rVV10 (34 atoms): 461 s on 32 vCPUs (AMD EPYC).", "search over packings with the learned potential PET-MAD-S and D3, 12 runs (34 to 82 atoms): 137 to 881 s each on 16 vCPUs (AMD EPYC, Intel Xeon).", "rev-vdW-DF2 relaxation in VASP, with the learned potential PET-MAD-S choosing the steps, 14 runs (58 to 140 atoms): 267 to 2,581 s each on 32 vCPUs (AMD EPYC, Intel Xeon).", "rev-vdW-DF2 relaxation in VASP, with the learned potential PET-MAD-S choosing the steps, 5 runs (24 to 48 atoms): 339 to 897 s each on 16 vCPUs (AMD EPYC, Intel Xeon).", "single points in VASP, in rev-vdW-DF2, optB88-vdW, BEEF-vdW, 4 runs (58 to 140 atoms): 336 to 1,812 s each on 32 vCPUs (AMD EPYC, Intel Xeon).", "single points in VASP, in r²SCAN+rVV10, 6 runs (24 to 140 atoms): 274 to 2,085 s each on 32 vCPUs (AMD EPYC, Intel Xeon).", "single points in VASP, in rev-vdW-DF2, with spin, 3 runs (58 to 140 atoms): 355 to 1,430 s each on 32 vCPUs (AMD EPYC).", "single points in VASP, in rev-vdW-DF2, optB88-vdW, BEEF-vdW, 2 runs (24 to 48 atoms): 311 to 659 s each on 16 vCPUs (AMD EPYC, Intel Xeon).", "search over packings with the learned potential PET-MAD-S and D3, 7 runs (92 to 140 atoms): 364 to 972 s each on 32 vCPUs (AMD EPYC, Intel Xeon)."]}